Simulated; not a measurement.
{"series": "Paramagnetic pairs with Sc on a site of Al in wurtzite AlN, at the charge +2", "what_changes": "its partner (a small v is a vacancy)", "about": "These values are gathered from the members' own records, and the series may have further members that aren't given here. A pair of members is compared in the methods that have both. The methods disagree on it if two put it in opposite orders, each by more than any stated margin, and it's otherwise too close to tell if one is within that margin. Signs are counted likewise. A percentage is null where the mean size is within the margin. Agreement between methods doesn't show that they're right.", "quantities": [{"quantity": "the principal hyperfine coupling of ²⁷Al, for the shell and along the axis where it's largest in HSE06, in MHz", "methods_and_checks": ["These are calculated by DFT in VASP, in HSE06, a dielectric-dependent PBE0, r²SCAN and PBEsol, all at HSE06's static structure, with no spin–orbit coupling. Even in the hybrids, a small isotropic part can be off by tens of per cent or more for that reason, as each record's tests on radicals show. Each cell has one k-point. For the same spin density a coupling goes as 1/S. Against measured couplings, HSE06's median error in size was 7% for nuclei other than transition-metal guests' own, which passed our check, and 39% for those, which missed it: d³ and d⁵ ions were too small, and the d⁷ and d⁸ ions of Co, Ni and Cu too large."], "members": [{"member": "N_i, S = 1/2", "HSE06": 41.9, "DD-PBE0": 42.2, "r²SCAN": 45.3, "PBEsol": 46.7}, {"member": "v_N, S = 1/2", "HSE06": 70.0, "DD-PBE0": 69.4, "r²SCAN": 84.8, "PBEsol": 82.6}], "agreement": {"margin": 1.0, "all methods": {"on_each_member's_sign": {"agree": 2, "disagree": 0}, "on_each_pair's_order": {"agree": 1, "disagree": 0}}, "DD-PBE0 against HSE06": {"on_each_member's_sign": {"agree": 2, "disagree": 0}, "on_each_pair's_order": {"agree": 1, "disagree": 0}, "mean_difference": -0.15, "mean_absolute_difference_as_percent_of_the_mean_size": 0.8, "mean_absolute_difference_in_changes_between_members_as_percent_of_their_mean_size": 3.2}, "r²SCAN against HSE06": {"on_each_member's_sign": {"agree": 2, "disagree": 0}, "on_each_pair's_order": {"agree": 1, "disagree": 0}, "mean_difference": 9.1, "mean_absolute_difference_as_percent_of_the_mean_size": 16.3, "mean_absolute_difference_in_changes_between_members_as_percent_of_their_mean_size": 40.6}, "PBEsol against HSE06": {"on_each_member's_sign": {"agree": 2, "disagree": 0}, "on_each_pair's_order": {"agree": 1, "disagree": 0}, "mean_difference": 8.7, "mean_absolute_difference_as_percent_of_the_mean_size": 15.5, "mean_absolute_difference_in_changes_between_members_as_percent_of_their_mean_size": 27.8}}}, {"quantity": "the principal hyperfine coupling of ¹⁴N, for the shell and along the axis where it's largest in HSE06, in MHz", "methods_and_checks": ["These are calculated by DFT in VASP, in HSE06, a dielectric-dependent PBE0, r²SCAN and PBEsol, all at HSE06's static structure, with no spin–orbit coupling. Even in the hybrids, a small isotropic part can be off by tens of per cent or more for that reason, as each record's tests on radicals show. Each cell has one k-point. For the same spin density a coupling goes as 1/S. Against measured couplings, HSE06's median error in size was 7% for nuclei other than transition-metal guests' own, which passed our check, and 39% for those, which missed it: d³ and d⁵ ions were too small, and the d⁷ and d⁸ ions of Co, Ni and Cu too large."], "members": [{"member": "N_i, S = 1/2", "HSE06": 61.8, "DD-PBE0": 61.1, "r²SCAN": 67.9, "PBEsol": 49.5}, {"member": "v_N, S = 1/2", "HSE06": 11.2, "DD-PBE0": 11.1, "r²SCAN": 12.7, "PBEsol": 10.2}], "agreement": {"margin": 1.0, "all methods": {"on_each_member's_sign": {"agree": 2, "disagree": 0}, "on_each_pair's_order": {"agree": 1, "disagree": 0}}, "DD-PBE0 against HSE06": {"on_each_member's_sign": {"agree": 2, "disagree": 0}, "on_each_pair's_order": {"agree": 1, "disagree": 0}, "mean_difference": -0.4, "mean_absolute_difference_as_percent_of_the_mean_size": 1.1, "mean_absolute_difference_in_changes_between_members_as_percent_of_their_mean_size": 1.2}, "r²SCAN against HSE06": {"on_each_member's_sign": {"agree": 2, "disagree": 0}, "on_each_pair's_order": {"agree": 1, "disagree": 0}, "mean_difference": 3.8, "mean_absolute_difference_as_percent_of_the_mean_size": 10.4, "mean_absolute_difference_in_changes_between_members_as_percent_of_their_mean_size": 9.1}, "PBEsol against HSE06": {"on_each_member's_sign": {"agree": 2, "disagree": 0}, "on_each_pair's_order": {"agree": 1, "disagree": 0}, "mean_difference": -6.65, "mean_absolute_difference_as_percent_of_the_mean_size": 18.2, "mean_absolute_difference_in_changes_between_members_as_percent_of_their_mean_size": 22.3}}}]}